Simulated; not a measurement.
{"film": "amorphous In–Ga–Zn oxide (In:Ga:Zn = 10:1:1)", "defect": "one H in an oxygen vacancy", "series": "Single H atoms in oxygen vacancies in amorphous In–Ga–Zn oxide (In:Ga:Zn = 10:1:1), from site to site", "method": "Plane-wave PAW DFT in our DFT code, at the one k-point (¼, ¼, ¼) and at the film's own fixed lattice. r²SCAN found the structures, with the middle of a smooth cutoff at 330 eV in the searches and then at 540 eV. HSE06, DD-PBE0 and HISS are single points at those structures, at 510 eV. DD-PBE0 has 1/ε∞ = 0.25 of exact exchange, by the film's calculated ε∞, and HISS is a double range-separated hybrid. An even number of electrons was relaxed without spin, and then tested for a lower magnetic state in r²SCAN, but in the hybrids only at saddles with a narrow gap. \"HSE06, relaxed\" is no single point, but has each structure converged again in HSE06. At each charge DFT relaxed starting structures about the site, and for a full shell that stayed there a learned potential proposed more. The lowest form at the site was taken, which needn't be the lowest in the cell. Where hops were searched, it then settled, step by step, into any lower minimum that it reaches with its electrons kept, either over less than 0.2 eV or, if that minimum is no hop away, by a way no higher than its lowest hop. Values are for the settled form unless they say otherwise. Only forms with the H on metal were searched, and a hydroxyl beside trapped electrons may lie lower. Further electrons count as the defect's if a metal within 4.2 Å of the H has a good share of them, so their trap may be a new bond beside it. Some starts at −1 moved metals or an O by 1 to 3 Å to make room for one, and how fast such a form arises is unknown. The learned potential followed up only the first round of those starts, and only where that gave a new or lower form. A hop moves an O or H by over 1.5 Å to another site, or changes what an H is bonded to. It keeps any trapped electrons at every minimum and saddle on its way, and in r²SCAN has a barrier back of at least 0.15 eV. Its barrier is r²SCAN's highest saddle over the start, with no zero-point energy or correction for images. Where it has several, those within 0.1 eV of that one were tested too, and some lower ones, as where its prefactor is large. Its rate adds the waiting time over any of them that lengthens the wait by a quarter or more in some method. An untested one may still be the slowest. A rate is along that one way, and counts no time in any minimum but the start. A hop's end may fall further. A single hop may be undone, so these aren't the activation energies of diffusion. Climbing-image nudged elastic bands (NEBs) ran towards the likeliest neighbouring minima. A saddle was sought at each hump, and any that converged was relaxed down both sides, until saddles, or NEBs with no hump, joined the two ends, or a few rounds had run. The lowest hops found are given, with each sort of end in turn. Rates are from harmonic transition-state theory with quantum modes and no thermal expansion, times Skodje and Truhlar's tunnelling factor for a parabolic barrier. A prefactor is one saddle's rate divided by exp(−barrier/kT), so it includes the zero-point energy, which the barrier leaves out. Every method's rate has r²SCAN's prefactor, in which any other mode within 15 cm⁻¹ of zero counts as 15. The modes are the whole cell's, at the lower cutoff. Structures and charges are r²SCAN's. In, Ga and Zn count as bonded to O within 2.65, 2.35 and 2.5 Å, and to H within 2.45, 2.2 and 2.25. A bond to O is broken or made if it passes that by 0.15 Å on both sides. Coordinates are in Å from the O, the vacant site, the H or the middle of two H.", "film's_making": "The film is modelled by 7 cubic, periodic and stoichiometric cells of 177 atoms, with no surface and no hydrogen of their own. A learned potential cooled each from a melt, at 30 K/ps from 1,900 to 700 K, at no pressure. Most compositions were cooled more slowly, but those like this one then tend to crystallise. 1 more of this film's cells was dropped for beginning to crystallise. r²SCAN relaxed the cells to zero pressure, though a cube keeps a shear stress of about 1 GPa, and aged them: it put a vacancy (neutral, and +2) or a proton at each O, or a hydride beside each metal atom, relaxed, undid that and relaxed again, and kept any form that was over 0.04 eV lower with no O–O or metal–metal bond. A wider search can still find lower ones. A sputtered or ALD film isn't made so, and its structure may differ.", "known_errors": "At 34 sites r²SCAN's search was repeated with twice the effort and another seed. Of their 50 lowest barriers, 37 stayed within 0.05 eV. The rest moved by a median of 24%, and three several-fold, mostly as the defect began in another form. At the full cutoff and with opposite finite differences, 12 hops' r²SCAN prefactors moved by 0.08 of a decade (root mean square; 20%), but the harmonic approximation itself wasn't tested. Converged again in cells eight times as large, in r²SCAN at the lower cutoff, 61 barriers moved by 0.10 eV (root mean square; 12% of their mean), and most where the defect rearranges the film widely. Nine more had saddles whose filled level lay over r²SCAN's conduction edge or within 0.3 eV of it, and at least four of those ionised. Even with their electrons kept at the defect, the nine fell by 25% on average (17% in HSE06 at those structures), and two by over 75%. At the same structures, 31 r²SCAN barriers differed in VASP by 0.05 eV (root mean square; 6%). Against the RPA at the same structures, 36 barriers of defects with H were on average 12% lower in r²SCAN, and 7 to 8% in HSE06 and DD-PBE0, while HISS's scattered by 12%. For 24 of bare vacancies, the root mean square difference was 5% in HSE06 and DD-PBE0, 10% in r²SCAN and 14% in HISS.", "lab_check": "We found no measured barrier or rate that is known to be this defect's, so these values are unchecked. Models of films' anneals and transistors' drift that were built on like calculations have missed their tests against measurements.", "cell": {"atoms": "In60 Ga6 Zn6 O105", "side_Å": 13.36, "film's_density_g/cm³": 6.57}, "site": "cell 4, site 117 (In3), an O that was chosen at random, apart from its cell's others", "charges": [{"charge": "+1", "start": {"vacant_O_site_in_the_perfect_film": {"its_metals_(and_how_many_O_each_has)": "In at 2.01 Å (4 O), In at 2.12 Å (6 O), In at 2.14 Å (5 O)", "Bader_charge_e": -1.28, "electron's_potential_energy_over_the_mean_at_O_eV": 0.16}, "hydrogen_is": "H on metal", "hydrogen": [{"nearest_O_Å": 2.506, "its_metals": "In at 1.79 Å (3 O), In at 2.06 Å (5 O)", "Bader_charge_e": -0.44}]}, "search": "36 relaxations at neighbouring places, 23 NEBs and 35 saddles", "hops": [{"hop": "from H on metal to a hydroxyl", "saddles_on_the_way": 1, "H_moves_Å": [2.49], "film's_change": {"furthest_move": "O by 0.50 Å"}, "saddle": {"its_unstable_mode_moves_most": "H", "hydrogen": [{"nearest_O_Å": 1.473, "its_metals": "In at 1.93 Å (3 O), In at 2.35 Å (5 O)", "Bader_charge_e": -0.05}], "atoms_within_3.5_Å_of_the_moving_H_xyz": "H 0.00 0.00 0.00; O 0.98 0.96 -0.54; In -1.91 0.15 0.25; In 0.44 -0.17 -2.30; In 0.17 -2.37 0.61; O 1.08 -1.94 -1.33; Ga 0.49 2.48 0.55; O -1.26 2.05 1.00; O 1.71 -1.47 1.90; O 1.59 2.23 2.01; O -3.10 0.58 -1.38; In 1.45 0.32 3.15", "imaginary_wavenumber_cm⁻¹": 1190}, "end": {"hydrogen_is": "a hydroxyl", "hydrogen": [{"nearest_O_Å": 1.006, "next_O_Å": 1.82, "between_those_O_Å": 2.83, "nearest_O's_metals": "Ga at 2.00 Å (4 O), In at 2.28 Å (6 O), In at 2.28 Å (4 O)", "Bader_charge_e": 0.61}], "trapped_electrons": {"of_the_highest_filled_level": "In with 3 O has 24% (and gains 0.77 e), In with 5 O has 8% (and gains 0.25 e), In with 4 O has 5% (and gains 0.17 e)", "closest_of_those_metals": "In–In at 3.07 Å, against 3.71 in the perfect film"}}, "end_over_the_start_eV": {"r²SCAN": -0.37, "HSE06": -0.42, "DD-PBE0": -0.41, "HISS": -0.24, "HSE06, relaxed": -0.43}, "barrier_eV": {"r²SCAN": 0.89, "HSE06": 0.94, "DD-PBE0": 0.95, "HISS": 1.17, "HSE06, relaxed": 0.93}, "barrier's_range_across_methods": {"eV": 0.27, "percent_of_their_mean": 28}, "zero-point_change_eV": -0.07, "rates": {"100 °C": {"prefactor_THz": 310.0, "log10_of_the_rate_per_second": {"r²SCAN": 2.4, "HSE06": 1.8, "DD-PBE0": 1.7, "HISS": -1.3, "HSE06, relaxed": 1.9}, "range_in_decades": 3.7, "H's_rate_over_D's": 3.2}, "250 °C": {"prefactor_THz": 120.0, "log10_of_the_rate_per_second": {"r²SCAN": 5.5, "HSE06": 5.0, "DD-PBE0": 4.9, "HISS": 2.8, "HSE06, relaxed": 5.1}, "range_in_decades": 2.6, "H's_rate_over_D's": 2.0}, "400 °C": {"prefactor_THz": 83.0, "log10_of_the_rate_per_second": {"r²SCAN": 7.2, "HSE06": 6.9, "DD-PBE0": 6.8, "HISS": 5.2, "HSE06, relaxed": 6.9}, "range_in_decades": 2.1, "H's_rate_over_D's": 1.7}}}, {"hop": "from H on metal to a hydroxyl", "saddles_on_the_way": 1, "H_moves_Å": [2.45], "film's_change": {"furthest_move": "In by 0.41 Å"}, "saddle": {"its_unstable_mode_moves_most": "H", "hydrogen": [{"nearest_O_Å": 1.661, "its_metals": "In at 1.91 Å (3 O)", "Bader_charge_e": -0.07}], "atoms_within_3.5_Å_of_the_moving_H_xyz": "H 0.00 0.00 0.00; O -1.18 -0.76 -0.89; In -0.05 1.69 0.88; In 2.09 -0.85 1.31; In -1.19 0.88 -2.18; O 1.21 -2.34 -0.28; O -1.22 2.35 -0.72; O 0.43 -1.25 2.60; O -1.44 1.20 2.33; O 2.99 -0.34 -0.59; O 0.82 1.17 -2.75; In 2.34 1.49 -1.47; In -0.76 -2.92 -1.10; Zn -3.09 -1.10 -0.26; Ga -1.02 -0.36 3.23", "imaginary_wavenumber_cm⁻¹": 1051}, "end": {"hydrogen_is": "a hydroxyl", "hydrogen": [{"nearest_O_Å": 0.971, "next_O_Å": 2.41, "between_those_O_Å": 2.92, "nearest_O's_metals": "Zn at 2.08 Å (4 O), In at 2.22 Å (5 O), In at 2.33 Å (6 O)", "Bader_charge_e": 0.56}], "trapped_electrons": {"of_the_highest_filled_level": "In with 3 O has 23% (and gains 0.77 e), In with 5 O has 10% (and gains 0.31 e)", "closest_of_those_metals": "In–In at 3.03 Å, against 3.71 in the perfect film"}}, "end_over_the_start_eV": {"r²SCAN": -0.9, "HSE06": -0.93, "DD-PBE0": -0.93, "HISS": -0.75, "HSE06, relaxed": -0.95}, "barrier_eV": {"r²SCAN": 0.92, "HSE06": 1.03, "DD-PBE0": 1.04, "HISS": 1.32, "HSE06, relaxed": 1.02}, "barrier's_range_across_methods": {"eV": 0.4, "percent_of_their_mean": 37}, "zero-point_change_eV": -0.08, "rates": {"100 °C": {"prefactor_THz": 210.0, "log10_of_the_rate_per_second": {"r²SCAN": 1.9, "HSE06": 0.5, "DD-PBE0": 0.3, "HISS": -3.5, "HSE06, relaxed": 0.5}, "range_in_decades": 5.4, "H's_rate_over_D's": 2.7}, "250 °C": {"prefactor_THz": 90.0, "log10_of_the_rate_per_second": {"r²SCAN": 5.1, "HSE06": 4.1, "DD-PBE0": 4.0, "HISS": 1.2, "HSE06, relaxed": 4.1}, "range_in_decades": 3.8, "H's_rate_over_D's": 1.9}, "400 °C": {"prefactor_THz": 63.0, "log10_of_the_rate_per_second": {"r²SCAN": 6.9, "HSE06": 6.1, "DD-PBE0": 6.0, "HISS": 3.9, "HSE06, relaxed": 6.1}, "range_in_decades": 3.0, "H's_rate_over_D's": 1.7}}}, {"hop": "H moves among the metals", "saddles_on_the_way": 1, "H_moves_Å": [4.19], "film's_change": {"furthest_move": "In by 1.10 Å", "move_over_0.5_Å": "1 In and 3 O", "bonds_broken": "1 In–O", "bonds_made": "2 In–O"}, "saddle": {"its_unstable_mode_moves_most": "H", "hydrogen": [{"nearest_O_Å": 2.319, "its_metals": "In at 1.74 Å (4 O)", "Bader_charge_e": -0.31}], "atoms_within_3.5_Å_of_the_moving_H_xyz": "H 0.00 0.00 0.00; In -0.80 0.59 -1.43; O 1.38 0.58 1.77; Ga -1.19 -2.15 0.35; O 0.67 2.25 -0.98; O -0.82 -1.37 2.01; In 0.21 2.37 1.02; O -2.02 -1.28 -1.06; O 0.36 -2.96 -0.19; In 1.04 -1.44 2.90; O -2.89 1.42 -1.33", "imaginary_wavenumber_cm⁻¹": 302}, "end": {"hydrogen_is": "H on metal", "hydrogen": [{"nearest_O_Å": 2.551, "its_metals": "In at 1.83 Å (5 O), In at 1.89 Å (4 O)", "Bader_charge_e": -0.41}]}, "end_over_the_start_eV": {"r²SCAN": 0.73, "HSE06": 0.82, "DD-PBE0": 0.82, "HISS": 0.97, "HSE06, relaxed": 0.78}, "barrier_eV": {"r²SCAN": 1.4, "HSE06": 1.53, "DD-PBE0": 1.53, "HISS": 1.83, "HSE06, relaxed": 1.51}, "barrier's_range_across_methods": {"eV": 0.43, "percent_of_their_mean": 28}, "zero-point_change_eV": -0.09, "rates": {"100 °C": {"prefactor_THz": 1000.0, "log10_of_the_rate_per_second": {"r²SCAN": -3.9, "HSE06": -5.6, "DD-PBE0": -5.7, "HISS": -9.8, "HSE06, relaxed": -5.5}, "range_in_decades": 5.8, "H's_rate_over_D's": 1.4}, "250 °C": {"prefactor_THz": 730.0, "log10_of_the_rate_per_second": {"r²SCAN": 1.4, "HSE06": 0.2, "DD-PBE0": 0.1, "HISS": -2.8, "HSE06, relaxed": 0.3}, "range_in_decades": 4.2, "H's_rate_over_D's": 1.3}, "400 °C": {"prefactor_THz": 640.0, "log10_of_the_rate_per_second": {"r²SCAN": 4.3, "HSE06": 3.4, "DD-PBE0": 3.3, "HISS": 1.1, "HSE06, relaxed": 3.5}, "range_in_decades": 3.2, "H's_rate_over_D's": 1.3}}}]}], "note_on_the_runs": "A run of rough relaxations has up to four, with the time of all and the steps of the longest.", "run_times": ["rough r²SCAN relaxations of a search, in our DFT code, 9 runs (177 atoms): 353 to 571 s each on 8 vCPUs (AMD EPYC).", "rough r²SCAN bands, with their saddles and descents, in our DFT code, 23 runs (177 atoms): 568 to 1,720 s each on 8 vCPUs (AMD EPYC).", "r²SCAN saddle search and single point, in our DFT code, 3 runs (177 atoms): 355 to 371 s each on 8 vCPUs (AMD EPYC, Intel Xeon).", "single points in HSE06, DD-PBE0, HISS, with the search for lower states, in our DFT code, 6 runs (177 atoms): 39 to 45 s each on one H200.", "HSE06 saddle search and single point, in our DFT code, 3 runs (177 atoms): 30 to 34 s each on one H200.", "r²SCAN relaxation and single point, in our DFT code, 3 runs (177 atoms): 243 to 303 s each on 8 vCPUs (AMD EPYC).", "HSE06 relaxation and single point, in our DFT code, 3 runs (177 atoms): 23 to 25 s each on one H200.", "the whole cell's rough r²SCAN force constants, by finite differences, in our DFT code, 4 runs (177 atoms): 209 to 218 s each on one H200."]}